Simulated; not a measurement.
{"series": "Adsorption of F on hydroxylated HfO₂", "what_changes": "its form and face", "about": "These values are gathered from the members' own records, and the series may have further members that aren't given here. A pair of members is compared in the methods that have both. The methods disagree on it if two put it in opposite orders, each by more than any stated margin, and it's otherwise too close to tell if one is within that margin. Signs are counted likewise. A percentage is null where the mean size is within the margin. Agreement between methods doesn't show that they're right.", "quantities": [{"quantity": "adsorption energy, in eV", "methods_and_checks": ["Plane-wave PAW DFT, with one adsorbate in a periodic slab's cell. A learned potential proposed the poses, r²SCAN+rVV10 relaxed the best, and the other functionals took its lowest structure, which they relaxed again on metals and left as it was elsewhere, so another form may be lower in them. Each value is for the lowest structure found in which the adsorbate stays whole, counted from the clean slab and the free adsorbate, and is negative for binding. A member that reacted in every start, or in effect in its lowest structure, is missing. Reactions weren't searched for and no barrier was calculated, so a member with no remark on a lower product may be only metastable too. Members can also differ in their cell, as each one's coverage shows, and unlike surfaces in their slab's thickness and in how fully they're ended."], "members": [{"member": "hydroxylated monoclinic HfO₂(-111), with 2.3 terminal OH and 2.3 bridging OH per nm²", "note": "0.8 per nm²; F bonded to the surface's Hf at 2.03 Å, hydrogen-bonded; its class is unchecked against measurements", "r²SCAN+rVV10": -2.98, "rev-vdW-DF2": -3.04, "RPBE-D3": -2.59, "HSE06-D3": -2.55, "ωB97M-V": -2.54}, {"member": "hydroxylated monoclinic HfO₂(001), with 7.6 bridging OH per nm²", "note": "0.9 per nm²; F bonded to the surface's Hf at 2.10 Å, with 2 Hf–O bonds of the slab opened; its class is unchecked against measurements", "r²SCAN+rVV10": -2.74, "rev-vdW-DF2": -2.87, "RPBE-D3": -2.51, "HSE06-D3": -2.32, "ωB97M-V": -2.31}, {"member": "amorphous HfO₂ with 6.7 OH per nm²", "note": "0.8 per nm²; F bonded to the surface's Hf at 1.97 Å, reaching below the outermost atoms; its class is unchecked against measurements", "r²SCAN+rVV10": -2.95, "rev-vdW-DF2": -3.08, "RPBE-D3": -2.76, "HSE06-D3": -2.6, "ωB97M-V": -2.52}], "agreement": {"margin": 0.05, "all methods": {"on_each_member's_sign": {"agree": 3, "disagree": 0}, "on_each_pair's_order": {"agree": 2, "disagree": 0, "too_close_to_tell": 1}}, "rev-vdW-DF2 against r²SCAN+rVV10": {"on_each_member's_sign": {"agree": 3, "disagree": 0}, "on_each_pair's_order": {"agree": 2, "disagree": 0, "too_close_to_tell": 1}, "mean_difference": -0.107, "mean_absolute_difference_as_percent_of_the_mean_size": 3.7, "mean_absolute_difference_in_changes_between_members_as_percent_of_their_mean_size": 29.2}, "RPBE-D3 against r²SCAN+rVV10": {"on_each_member's_sign": {"agree": 3, "disagree": 0}, "on_each_pair's_order": {"agree": 2, "disagree": 0, "too_close_to_tell": 1}, "mean_difference": 0.27, "mean_absolute_difference_as_percent_of_the_mean_size": 9.3, "mean_absolute_difference_in_changes_between_members_as_percent_of_their_mean_size": 83.3}, "HSE06-D3 against r²SCAN+rVV10": {"on_each_member's_sign": {"agree": 3, "disagree": 0}, "on_each_pair's_order": {"agree": 2, "disagree": 0, "too_close_to_tell": 1}, "mean_difference": 0.4, "mean_absolute_difference_as_percent_of_the_mean_size": 13.8, "mean_absolute_difference_in_changes_between_members_as_percent_of_their_mean_size": 33.3}, "ωB97M-V against r²SCAN+rVV10": {"on_each_member's_sign": {"agree": 3, "disagree": 0}, "on_each_pair's_order": {"agree": 2, "disagree": 0, "too_close_to_tell": 1}, "mean_difference": 0.433, "mean_absolute_difference_as_percent_of_the_mean_size": 15.0, "mean_absolute_difference_in_changes_between_members_as_percent_of_their_mean_size": 4.2}}}]}